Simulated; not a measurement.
{"formula": "Fr5I4Cl", "space_group": "Immm", "property": "orbital make-up of the electronic states", "method": {"name": "r²SCAN+rVV10, with Löwdin's projections of the states", "program": "our DFT code", "known_error": "In our tests on 61 crystals, our DFT code and VASP agreed within 0.05 eV on a centre and 1 point on a share nine times in ten, but another choice of orbitals often changes a share by 10 to 60% of itself, and typically moves a centre by 0.1 eV, or by 0.3 for an early metal's d and 0.7 for a metal's p."}, "notes": ["Our DFT code projects the states on free atoms' orbitals, made orthogonal by Löwdin's method, and our own script averages over energy, so counts and shares are approximate.", "A shell's centre is the mean energy of the middle 80% of its filled states, over all its element's atoms, and its marks are the means around their 10% and 90% points. Its count includes its share of the bonds, so a formally empty shell has one too.", "Energies are from the valence-band top, and states are counted down to −17 eV. A shell may have gaps between its marks, so its centre is a mean and needn't be a level. Weight in a distant band can pull a mark far out, and the centre too.", "The shares of the highest filled and the lowest empty state are means over any states that are degenerate with them. Those within 0.3 eV can differ, since a flatter band nearby can outweigh that state.", "These states are calculated without spin–orbit coupling, which would split I 5p.", "The remaining notes are on the crystal's structure and ground state.", "Nearly all the compounds of Fr from which the hull is built are copies of like elements' compounds, so a missing competing phase is likelier than usual.", "The gap of a halide in r²SCAN+rVV10 is typically 25 to 35% too narrow, by our tests.", "With spin–orbit coupling a gap in r²SCAN+rVV10 is usually too narrow, so it needn't be nearer the real one than the gap without."], "caution": "Some of these results are doubtful; see the notes after them.", "structure": {"cell": {"a": 5.397, "b": 7.691, "c": 27.157}, "sites": [["Fr", "2a", 0, 0, 0], ["Fr", "4i", 0, 0, 0.2048], ["Fr", "4i", 0, 0, 0.4136], ["I", "4j", 0.5, 0, 0.1014], ["I", "4j", 0.5, 0, 0.3088], ["Cl", "2d", 0.5, 0, 0.5]], "relaxed_in": "r²SCAN+rVV10", "starting_structure": "a guess, made by putting other elements into another crystal's structure, with its cell estimated from like compounds, by learned potentials and a fit to DFT's volumes"}, "values": {"filled_shells": {"I 5p": {"electrons_per_atom": 5.7, "centre_eV": -0.35, "lower_mark_eV": -0.7, "upper_mark_eV": -0.1}, "Cl 3p": {"electrons_per_atom": 5.8, "centre_eV": -1.03, "lower_mark_eV": -1.2, "upper_mark_eV": -0.8}}, "shares_within_0.3_eV_of_the_valence_band_top_percent": {"I 5p": 95, "Cl 3p": 1, "the rest": 4}, "shares_within_0.3_eV_of_the_conduction_band_bottom_percent": {"I 5p": 2, "the rest": 98}, "shares_of_the_highest_filled_state_percent": {"I 5p": 95, "the rest": 5}, "shares_of_the_lowest_empty_state_percent": {"the rest": 100}}, "ground_state": {"method": "r²SCAN+rVV10", "program": "our DFT code", "energy_above_hull_meV_per_atom": 67, "magnetic_order": "none"}, "notes_on_the_results": {"notes": ["The rest of the states lies in shells that aren't named, such as most elements' outer s, or in no orbital, as between the atoms. At the conduction-band bottom it is so large that the named shells are a poor description. Most metals' empty p shells aren't projected on, so their neighbours' counts and shares take in part of that weight."]}, "run_times": {"this_property": ["Our DFT code, r²SCAN+rVV10 single point with density of states (10 atoms, 5×5×5 k-mesh, 11×11×11 k-mesh for the density of states): 2.9 min on 16 vCPUs (Intel Xeon)."]}}